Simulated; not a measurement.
{"formula": "MnIr2Ga4", "space_group": "R-3m", "property": "orbital make-up of the electronic states", "method": {"name": "r²SCAN, with Löwdin's projections of the states", "program": "our DFT code", "known_error": "In our tests on 61 crystals, our DFT code and VASP agreed within 0.05 eV on a centre and 1 point on a share nine times in ten, but another choice of orbitals often changes a share by 10 to 60% of itself, and typically moves a centre by 0.1 eV, or by 0.3 for an early metal's d and 0.7 for a metal's p."}, "notes": ["Our DFT code projects the states on free atoms' orbitals, made orthogonal by Löwdin's method, and our own script averages over energy, so counts and shares are approximate.", "A shell's centre is the mean energy of the middle 80% of its filled states, over all its element's atoms, and its marks are the means around their 10% and 90% points. Its count includes its share of the bonds, so a formally empty shell has one too.", "Energies are from the Fermi level, and states are counted down to −12 eV, or −17 for Ga 4s and Ga 4p. A shell may have gaps between its marks, so its centre is a mean and needn't be a level. Weight in a distant band can pull a mark far out, and the centre too.", "Densities of states are of both spins, and are converged to about 5%, except beside narrow peaks and in dips. Those at the Fermi level are averaged over about 0.1 eV, so beside a steep edge they take in its tail.", "The rest of the states lies in shells that aren't named, such as most elements' outer s, or in no orbital, as between the atoms. Most metals' empty p shells aren't projected on, so their neighbours' counts and shares take in part of that weight.", "These states are calculated without spin–orbit coupling, which would split Ir 5d.", "The remaining notes are on the crystal's structure and ground state.", "r²SCAN can give a metal moments that are too large, or that the real one lacks, and can choose the wrong order."], "structure": {"cell": {"a": 4.248, "c": 20.349}, "sites": [["Mn", "3a", 0, 0, 0], ["Ir", "6c", 0, 0, 0.2569], ["Ga", "6c", 0, 0, 0.1324], ["Ga", "6c", 0, 0, 0.3881]], "relaxed_in": "r²SCAN", "starting_structure": "a guess, made by putting other elements into another crystal's structure, and relaxing or resizing it with learned potentials"}, "values": {"filled_shells": {"Mn 3d": {"electrons_per_atom": 5.6, "centre_eV": -3.17, "lower_mark_eV": -5.2, "upper_mark_eV": -1.2}, "Ir 5d": {"electrons_per_atom": 8.1, "centre_eV": -3.21, "lower_mark_eV": -5.7, "upper_mark_eV": -1.4}, "Ga 4s": {"electrons_per_atom": 1.0, "centre_eV": -7.56, "lower_mark_eV": -10.3, "upper_mark_eV": -3.5}, "Ga 4p": {"electrons_per_atom": 2.2, "centre_eV": -4.34, "lower_mark_eV": -8.8, "upper_mark_eV": -0.9}}, "states_at_the_fermi_level_per_eV_per_atom": 0.25, "mean_states_per_eV_per_atom_in_ranges_from_the_fermi_level": {"−1.5 to 0 eV": 0.41, "−0.3 to 0 eV": 0.29, "0 to 0.3 eV": 0.25, "0 to 1.5 eV": 0.43}, "shares_at_the_fermi_level_percent": {"Ga 4p": 35, "Ir 5d": 31, "Mn 3d": 20, "Ga 4s": 7, "the rest": 7}, "states_at_the_fermi_level_per_eV_per_atom_of_its_element": {"Mn 3d": 0.35, "Ir 5d": 0.28, "Ga 4s": 0.031, "Ga 4p": 0.15}}, "ground_state": {"method": "r²SCAN", "program": "our DFT code", "energy_above_hull_meV_per_atom": 0, "magnetic_order": "ferromagnetic"}, "notes_on_the_results": {"notes": ["Within 1.5 eV of the Fermi level the density of states, per eV and atom and averaged over about 0.1 eV, is highest (1.02) at +1.45 eV. Within 1.5 eV of the Fermi level it is lowest (0.23) at +0.40 eV."]}, "run_times": {"this_property": ["Our DFT code, r²SCAN single point with density of states (7 atoms, 10×10×10 k-mesh, 18×18×18 k-mesh for the density of states, spin-polarised): 51 s on 16 vCPUs (AMD EPYC)."]}}